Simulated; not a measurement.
{"formula": "Ca2Si9B36C", "space_group": "Cm", "property": "orbital make-up of the electronic states", "method": {"name": "r²SCAN, with Löwdin's projections of the states", "program": "our DFT code", "known_error": "In our tests on 61 crystals, our DFT code and VASP agreed within 0.05 eV on a centre and 1 point on a share nine times in ten, but another choice of orbitals often changes a share by 10 to 60% of itself, and typically moves a centre by 0.1 eV, or by 0.3 for an early metal's d and 0.7 for a metal's p."}, "notes": ["Our DFT code projects the states on free atoms' orbitals, made orthogonal by Löwdin's method, and our own script averages over energy, so counts and shares are approximate.", "A shell's centre is the mean energy of the middle 80% of its filled states, over all its element's atoms, and its marks are the means around their 10% and 90% points. Its count includes its share of the bonds, so a formally empty shell has one too.", "Energies are from the Fermi level, and states are counted down to −17 eV. A shell may have gaps between its marks, so its centre is a mean and needn't be a level. Weight in a distant band can pull a mark far out, and the centre too.", "Densities of states are of both spins, and are converged to about 5%, except beside narrow peaks and in dips. Those at the Fermi level are averaged over about 0.1 eV, so beside a steep edge they take in its tail.", "The rest of the states lies in shells that aren't named, such as most elements' outer s, or in no orbital, as between the atoms. Most metals' empty p shells aren't projected on, so their neighbours' counts and shares take in part of that weight.", "The empty d shell of Ca is projected on for the shares, and not for the counts.", "The d shell of Ca is wide enough to take in part of the neighbours' states, so its weight at the Fermi level can be too high."], "caution": "The crystal's structure or ground state is in some doubt; see the notes after the results.", "values": {"filled_shells": {"Si 3p": {"electrons_per_atom": 2.6, "centre_eV": -2.65, "lower_mark_eV": -7.5, "upper_mark_eV": -0.4}, "B 2p": {"electrons_per_atom": 2.4, "centre_eV": null, "lower_mark_eV": null, "upper_mark_eV": -1.0}, "C 2p": {"electrons_per_atom": 3.4, "centre_eV": -3.48, "lower_mark_eV": -7.7, "upper_mark_eV": -0.9}}, "states_at_the_fermi_level_per_eV_per_atom": 0.25, "mean_states_per_eV_per_atom_in_ranges_from_the_fermi_level": {"−1.5 to 0 eV": 0.34, "−0.3 to 0 eV": 0.28, "0 to 0.3 eV": 0.14, "0 to 1.5 eV": 0.028}, "shares_at_the_fermi_level_percent": {"B 2p": 52, "Si 3p": 38, "C 2p": 3, "Ca 3d": 2, "the rest": 6}, "states_at_the_fermi_level_per_eV_per_atom_of_its_element": {"Ca 3d": 0.094, "Si 3p": 0.51, "B 2p": 0.17, "C 2p": 0.4}}, "structure": {"cell": {"a": 12.484, "b": 10.083, "c": 8.013, "beta": 105.21}, "sites": [["Ca", "4b", -0.0003, 0.2507, 0.0001], ["Si", "2a", 0.0123, 0, 0.8413], ["Si", "2a", 0.1797, 0, 0.071], ["Si", "2a", 0.3216, 0, 0.9285], ["Si", "2a", 0.4866, 0, 0.1627], ["Si", "2a", 0.7066, 0, 0.5454], ["Si", "4b", 0.2108, 0.1933, 0.2467], ["Si", "4b", 0.2871, 0.1941, 0.7553], ["B", "2a", 0.6274, 0, 0.0666], ["B", "2a", 0.7433, 0, 0.7999], ["B", "2a", 0.7664, 0, 0.2238], ["B", "2a", 0.8753, 0, 0.9453], ["B", "4b", 0.0096, 0.1518, 0.6739], ["B", "4b", 0.037, 0.084, 0.4781], ["B", "4b", 0.0524, 0.3228, 0.6992], ["B", "4b", 0.0892, 0.2145, 0.375], ["B", "4b", 0.0952, 0.3537, 0.507], ["B", "4b", 0.1289, 0.2002, 0.6075], ["B", "4b", 0.1409, 0.4097, 0.8757], ["B", "4b", 0.2168, 0.3572, 0.0907], ["B", "4b", 0.2844, 0.3552, 0.92], ["B", "4b", 0.3608, 0.4097, 0.1295], ["B", "4b", 0.3676, 0.2062, 0.3942], ["B", "4b", 0.3971, 0.3687, 0.4848], ["B", "4b", 0.4066, 0.2203, 0.6238], ["B", "4b", 0.4458, 0.3252, 0.3002], ["B", "4b", 0.4607, 0.0863, 0.5212], ["B", "4b", 0.4848, 0.1558, 0.324], ["C", "2a", 0.816, 0, 0.4347]], "relaxed_in": "r²SCAN", "starting_structure": "a guess, made by putting other elements into another crystal's structure, and relaxing or resizing it with learned potentials"}, "ground_state": {"method": "r²SCAN", "program": "our DFT code", "energy_above_hull_meV_per_atom": 21, "magnetic_order": "none"}, "notes_on_the_results": {"notes": ["Part of B 2p lies far down, among the s bands, which pull its lower mark down to −10.8 eV, and can pull its centre too, which comes out at −4.52 eV, so neither is given as a value.", "Within 1.5 eV of the Fermi level the density of states, per eV and atom and averaged over about 0.1 eV, is highest (0.39) at the lower end of that range. Within 1.5 eV of the Fermi level it is lowest (0.000) at +1.35 eV.", "The remaining notes are on the crystal's structure and ground state.", "The ground state's Fermi level lies about 0.3 eV below a gap of about 2.2 eV, with 2 holes between them for every 48 atoms. A functional without exact exchange, or a high symmetry, can spread out a carrier that the real crystal traps."]}, "run_times": {"this_property": ["Our DFT code, r²SCAN single point with density of states, 2 runs (48 atoms, 5×5×5 k-mesh, 9×9×9 k-mesh for the density of states): 4.6 to 4.8 min each on 16 vCPUs (AMD EPYC).", "Of these, the runs added for the analysis of the shells (methods run: r²SCAN) used 73 vCPU-minutes.", "Of these, the runs added for the analysis of the Fermi level (methods run: r²SCAN) used 78 vCPU-minutes.", "A calculation may also rest on runs that weren't added for it."]}}